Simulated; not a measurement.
{"material": "Pmmn RuB₂(110) on P-4m2 InGaP₂(112) [zincblende (110)]", "family": "metals on semiconductors and insulators", "design": {"substrate": "InGaP2", "film": "RuB2", "fit": 1}, "method": "One abrupt interface between two stoichiometric slabs in vacuum, at 0 K, with the film strained to the substrate. Indices are on the axes of each space group's standard setting. Each crystal was relaxed beforehand in r²SCAN+rVV10 in VASP. The learned potential PET-MAD ranked its faces and endings, and with D3 chose the arrangement, and but for magnetic metals and some other magnets set the film's thinning and inner displacements and each slab's far face, which DFT holds as they are. r²SCAN+rVV10 in our DFT code (PAW, 480 eV, dipole correction) relaxed up to 6 Å on each side of the interface, and the same atoms of each slab alone, for up to three pairs of endings. The values are those of the pair with the highest work of separation less the cost of its two cuts, which is the potential's less what the bare slabs gain in DFT. Band edges are those of the unstrained bulk crystals in HSE06, plus any spin–orbit shift from r²SCAN in VASP, lined up by the atoms' potentials in each slab's middle, and followed to the interface along any field there.", "check_against_measurements": {"summary": "The barriers were compared with published measurements on 249 pairs, whatever face was measured and with a pair's two barriers related by its measured gap, and were 0.45 eV off for electrons and 0.53 for holes (root mean square), with the largest misses on wide gaps. Their differences between two substrates under one metal beat predicting none, though for electrons only narrowly without the gaps of over 5 eV, but those between two metals on one substrate didn't: they were 0.44 eV off against 0.38, though 70% of those measured at 0.2 eV or more had the right sign. The works were compared with those of 62 pairs, mostly from liquid drops on ceramics or glass and then raised by 28% (the median by which the solid metals' calculated surface energies exceed their liquids' measured surface tensions), and were 0.76 J/m² too high on average, most of all on nitrides, SiC and diamond, and their differences were worse than predicting none (1.04 against 0.54 J/m²). The dipole is unchecked. Where two metals' barriers were calculated to differ by 0.65 eV or more, the measured difference was typically a third of that, so a ranking of metals is the calculation's, and may not hold in real contacts. The 25 electron barriers that were calculated at 0.6 eV or less, with 1.5 eV or more for holes, were 0.5 eV too low on average. About a fifth of the library was added after this comparison: most of its magnets, ordered alloys and semimetals, every crystal of over 24 atoms, and those with Pr, Nd or a noble gas. Eleven electron barriers with those metals, seven of them Cr's, were then 0.77 eV off, or 0.43 without Cr on BN, which was 2.2 eV too low. Three more were stopped unfinished.", "properties": {"electron barrier": {"bar": "missed, with an error in a change of substrate of 0.63 eV, against a bar of 0.40 and 1.31 for predicting no change", "least_change_taken_as_resolved": "0.65 eV"}, "hole barrier": {"bar": "missed, with an error in a change of substrate of 0.80 eV, against a bar of 0.40 and 1.71 for predicting no change", "least_change_taken_as_resolved": "0.8 eV"}}, "failed": {"a barrier's change between two metals on one substrate": "an error of 0.44 eV, against a bar of 0.40 and 0.38 for predicting no change", "work of separation": "an error in a change of 1.04 J/m², against a bar of 0.45 and 0.54 for predicting no change"}}, "known_limit": "Against measurements of liquid metals on crystals with a gap, this method's works of separation did worse than predicting no change. They are those of ideal, clean faces, and can be many times the measured ones, above all on diamond, SiC and nitrides.", "warnings": ["InGaP₂ is a small ordered cell, which stands for a crystal whose mixed atoms are usually disordered. Its gap and band edges may differ from a random one's by a few tenths of an eV.", "Nothing tests how far the two crystals would react in time, or whether this interface could be grown. Other faces, endings or oxygen contents can give very different values."], "substrate": {"formula": "InGaP2", "space_group": "P-4m2", "lattice_lengths_A": [3.985, 3.985, 5.709], "face": "(112)", "cells_in_the_ending": 1, "outer_planes_before_relaxing": "InGaP₂, InGaP₂ at 2.1 Å", "on_the_relaxed_bare_face": "each element's outermost atom lies at a depth of 0.0 Å for P, 0.7 Å for In and 0.8 Å for Ga", "hse06_gap_eV": 1.78, "r2scan_rvv10_gap_without_spin_orbit_coupling_eV": 1.39, "spin_orbit_coupling_included": true, "bare_ionisation_energy_eV": 5.57, "bare_electron_affinity_eV": 3.79}, "film": {"formula": "RuB2", "space_group": "Pmmn", "lattice_lengths_A": [2.861, 4.645, 4.038], "face": "(110)", "cells_in_the_ending": 1, "outer_planes_before_relaxing": "B₂, Ru₂ at 0.5 Å, B₂ at 1.0 Å, B₂ at 2.4 Å", "on_the_relaxed_bare_face": "each element's outermost atom lies at a depth of 0.0 Å for B and 0.4 Å for Ru", "note": "The lattice lengths are the unstrained crystal's, and the bare levels the strained film's.", "bare_work_function_eV": 5.24}, "fit": "2 cells of RuB₂(110) on 1 of InGaP₂(112), with [1-10] along [1-10], in 45.2 Å² and 104 atoms; the film is strained by +3.3% and −0.7% in the plane and −0.9% along its normal", "values": {"electron_barrier_eV": 0.65, "hole_barrier_eV": 1.13, "work_of_separation_J_per_m2": 2.08, "shortest_distance_across_A": 2.06, "interface_dipole_eV": 0.8}, "standard_errors": {}, "definitions": {"electron_barrier_eV": "The substrate's conduction edge less the Fermi level.", "hole_barrier_eV": "The Fermi level less the substrate's valence edge.", "work_of_separation_J_per_m2": "The energy to part the interface into two relaxed slabs, with the film still strained.", "shortest_distance_across_A": "The shortest distance between an atom of the substrate and one of the film.", "interface_dipole_eV": "How far joining raises the film's levels against the substrate's, from where a common vacuum level puts them."}, "search": ["the learned potential PET-MAD, with D3's dispersion, relaxed 32 placings, and has a work of separation of 2.08 J/m² for this one", "InGaP₂ ends, before relaxing and in one cell of its face, in InGaP₂, InGaP₂ at 2.1 Å", "RuB₂ ends, before relaxing and in one cell of its face, in B₂, Ru₂ at 0.5 Å, B₂ at 1.0 Å, B₂ at 2.4 Å", "InGaP₂'s indices are on its ordered cell's axes, and its (112) is the (110) face of its parent zincblende"], "other_endings": [], "bonding": "shortest distance across 2.06 Å (B–P, the film's atom first); contacts within 1.17 times their covalent radii and 0.7 Å of both atoms' shortest: B–P 4.4 per nm² at 2.06–2.08 Å, B–Ga 2.2 per nm² at 2.41 Å, Ru–P 4.4 per nm² at 2.45–2.51 Å, Ru–Ga 2.2 per nm² at 2.47 Å, B–In 2.2 per nm² at 2.57 Å, Ru–In 2.2 per nm² at 2.60 Å", "structure": {"cell_A": [[5.635, 0.0, 0.0], [0.0, 8.022, 0.0], [0.0, 0.0, 46.08]], "symbols": "P In Ga P P In Ga P P In Ga P P In Ga P P In Ga P P In Ga P P In Ga P P In Ga P P In Ga P P In Ga P P In Ga P B B Ru Ru B B B B Ru Ru B B B B Ru Ru B B B B Ru Ru B B B B Ru Ru B B B B Ru Ru B B B B Ru Ru B B B B Ru Ru B B B B Ru Ru B B B B Ru Ru B B", "substrate_atoms": 44, "positions_from_the_learned_potential_A": [[4.18, 1.66, 6.77], [5.26, 3.82, 7.43], [5.23, 7.75, 7.5], [3.95, 5.89, 6.92], [1.4, 7.71, 8.99], [2.82, 1.78, 8.94], [2.81, 5.79, 9.02], [1.41, 3.87, 9.16], [4.22, 5.73, 10.97], [5.62, 7.84, 11.09], [5.62, 3.8, 11.09], [4.18, 1.89, 11.12], [1.41, 3.74, 12.98], [2.82, 5.83, 13.07], [2.82, 1.82, 13.07], [1.41, 7.92, 13.15], [4.23, 1.76, 14.99], [-0.0, 3.85, 15.07], [-0.0, 7.86, 15.07], [4.23, 5.95, 15.16], [1.41, 7.8, 16.99], [2.82, 1.87, 17.08], [2.82, 5.89, 17.08], [1.41, 3.97, 17.16], [4.23, 5.83, 19.0], [-0.0, 7.92, 19.08], [-0.0, 3.91, 19.08], [4.23, 1.99, 19.17], [1.41, 3.85, 21.0], [2.82, 5.94, 21.09], [2.82, 1.93, 21.09], [1.41, 0.01, 21.17], [4.21, 1.86, 23.03], [5.63, 3.94, 23.07], [5.59, 7.96, 23.04], [4.23, 6.03, 23.2], [1.44, 7.89, 24.87], [2.8, 1.95, 25.13], [2.8, 5.95, 25.12], [1.41, 4.06, 25.16], [4.17, 5.98, 27.08], [0.25, 7.84, 27.02], [0.15, 3.93, 27.13], [4.28, 2.09, 27.16], [0.74, 2.09, 39.31], [3.56, 0.92, 39.31], [1.6, 0.12, 38.94], [4.4, 2.89, 38.95], [5.22, 0.93, 38.72], [2.4, 2.09, 38.71], [4.83, 2.06, 37.06], [2.01, 0.96, 37.06], [5.63, 0.12, 36.57], [2.81, 2.9, 36.57], [3.62, 0.96, 36.14], [0.81, 2.06, 36.14], [3.25, 2.06, 34.66], [0.44, 0.96, 34.66], [4.06, 0.12, 34.19], [1.25, 2.91, 34.2], [2.06, 0.97, 33.73], [4.87, 2.07, 33.74], [1.68, 2.05, 32.25], [4.5, 0.97, 32.25], [2.52, 0.1, 31.82], [5.29, 2.92, 31.79], [0.47, 0.96, 31.35], [3.29, 2.05, 31.32], [0.07, 2.03, 29.81], [2.93, 0.91, 29.76], [0.97, 0.09, 29.49], [3.63, 2.9, 29.38], [4.54, 0.98, 28.87], [1.72, 2.08, 29.1], [0.74, 6.1, 39.31], [3.56, 4.94, 39.31], [1.6, 4.13, 38.94], [4.4, 6.91, 38.95], [5.22, 4.94, 38.72], [2.4, 6.1, 38.71], [4.83, 6.07, 37.06], [2.01, 4.97, 37.06], [5.63, 4.13, 36.57], [2.81, 6.92, 36.57], [3.62, 4.97, 36.14], [0.81, 6.07, 36.14], [3.25, 6.07, 34.66], [0.44, 4.97, 34.66], [4.06, 4.13, 34.19], [1.25, 6.92, 34.2], [2.06, 4.98, 33.73], [4.87, 6.08, 33.74], [1.68, 6.06, 32.25], [4.49, 4.98, 32.25], [2.51, 4.12, 31.81], [5.28, 6.92, 31.78], [0.47, 4.97, 31.33], [3.28, 6.06, 31.31], [0.06, 6.05, 29.79], [2.91, 4.92, 29.76], [0.94, 4.11, 29.45], [3.63, 6.9, 29.35], [4.52, 4.97, 28.86], [1.71, 6.09, 29.08]], "relaxed_positions_A": [[4.18, 1.66, 6.77], [5.26, 3.82, 7.43], [5.23, 7.75, 7.5], [3.95, 5.89, 6.92], [1.4, 7.71, 8.99], [2.82, 1.78, 8.94], [2.81, 5.79, 9.02], [1.41, 3.87, 9.16], [4.22, 5.73, 10.97], [5.62, 7.84, 11.09], [5.62, 3.8, 11.09], [4.18, 1.89, 11.12], [1.41, 3.74, 12.98], [2.82, 5.83, 13.07], [2.82, 1.82, 13.07], [1.41, 7.92, 13.15], [4.23, 1.76, 14.99], [0.0, 3.85, 15.07], [0.0, 7.86, 15.07], [4.23, 5.95, 15.16], [1.41, 7.8, 16.99], [2.82, 1.87, 17.08], [2.82, 5.89, 17.08], [1.41, 3.97, 17.16], [4.23, 5.83, 19.0], [0.0, 7.92, 19.08], [0.0, 3.91, 19.08], [4.23, 1.99, 19.17], [1.41, 3.85, 21.0], [2.82, 5.94, 21.09], [2.82, 1.93, 21.09], [1.41, 0.01, 21.17], [4.21, 1.86, 23.03], [5.63, 3.94, 23.08], [5.6, 7.96, 23.05], [4.23, 6.03, 23.2], [1.45, 7.9, 24.88], [2.81, 1.96, 25.15], [2.81, 5.96, 25.14], [1.43, 4.07, 25.15], [4.16, 5.98, 27.11], [0.24, 7.85, 27.02], [0.17, 3.94, 27.13], [4.28, 2.11, 27.19], [0.73, 2.08, 39.34], [3.55, 0.91, 39.35], [1.59, 0.11, 38.98], [4.4, 2.88, 38.98], [5.21, 0.91, 38.75], [2.4, 2.08, 38.75], [4.82, 2.05, 37.1], [2.01, 0.94, 37.1], [5.63, 0.1, 36.6], [2.81, 2.89, 36.6], [3.62, 0.94, 36.17], [0.8, 2.05, 36.18], [3.25, 2.05, 34.69], [0.44, 0.94, 34.69], [4.05, 0.1, 34.23], [1.25, 2.89, 34.23], [2.05, 0.95, 33.77], [4.87, 2.05, 33.77], [1.68, 2.05, 32.29], [4.49, 0.96, 32.29], [2.51, 0.1, 31.83], [5.3, 2.91, 31.83], [0.46, 0.96, 31.38], [3.29, 2.05, 31.34], [0.05, 2.03, 29.83], [2.93, 0.91, 29.76], [0.97, 0.1, 29.51], [3.61, 2.92, 29.4], [4.55, 0.99, 28.89], [1.69, 2.08, 29.13], [0.73, 6.09, 39.34], [3.55, 4.92, 39.35], [1.59, 4.12, 38.98], [4.4, 6.89, 38.98], [5.21, 4.92, 38.75], [2.4, 6.09, 38.75], [4.82, 6.06, 37.1], [2.01, 4.95, 37.1], [5.63, 4.11, 36.6], [2.81, 6.9, 36.6], [3.62, 4.96, 36.17], [0.8, 6.06, 36.18], [3.25, 6.06, 34.69], [0.44, 4.95, 34.69], [4.05, 4.11, 34.23], [1.25, 6.9, 34.23], [2.05, 4.96, 33.77], [4.87, 6.07, 33.77], [1.67, 6.06, 32.28], [4.48, 4.97, 32.29], [2.49, 4.11, 31.82], [5.29, 6.92, 31.82], [0.46, 4.97, 31.37], [3.28, 6.06, 31.33], [0.04, 6.05, 29.81], [2.9, 4.93, 29.77], [0.94, 4.11, 29.47], [3.61, 6.91, 29.38], [4.52, 4.97, 28.89], [1.68, 6.09, 29.11]], "largest_force_eV_per_A": 0.038}, "run_times": ["structure search with the learned potential PET-MAD and D3 (104 atoms): 187 s on 16 vCPUs (AMD EPYC).", "r²SCAN+rVV10 potentials and edges of a bulk crystal in our DFT code (4 atoms): 5 s on 16 vCPUs (AMD EPYC).", "HSE06 band edges of a bulk crystal in our DFT code (4 atoms): 8 s on 16 vCPUs (AMD EPYC).", "r²SCAN+rVV10 relaxation of a slab in our DFT code, 3 runs (44 to 104 atoms): 31 to 133 s each on 16 vCPUs (AMD EPYC).", "r²SCAN+rVV10 single point of a slab in our DFT code, 3 runs (44 to 104 atoms): 29 to 123 s each on 16 vCPUs (AMD EPYC)."]}